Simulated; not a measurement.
{"formula": "Fr4Mg3H10", "space_group": "Cmce", "property": "Bader charges", "method": {"name": "r²SCAN, with Bader's analysis of the density", "program": "our DFT code", "known_error": "In our tests on over 100 crystals, our DFT code's and VASP's mean charges of an element differed by 0.01 e in the median, and by about 0.3 e at most, in perchlorates, where our DFT code's match a calculation with all the electrons."}, "notes": ["A Bader charge is not an oxidation state: in a salt it's usually smaller, and in an alloy it also counts how the atoms share the space.", "Our own script averages the atoms' charges, and gives any maximum of the density on a bond between two like atoms of a non-metal or metalloid to those atoms.", "The values leave out spin–orbit coupling.", "The remaining notes are on the crystal's structure and ground state.", "Nearly all the compounds of Fr from which the hull is built are copies of like elements' compounds, so a missing competing phase is likelier than usual.", "The gap in r²SCAN is typically 20 to 30% too narrow, by our tests."], "values": {"mean_charges_e": {"Fr": 0.78, "Mg": 1.65, "H": -0.81}, "mean_basin_volumes_Å3": {"Fr": 41.5, "Mg": 6.1, "H": 14.5}}, "structure": {"cell": {"a": 6.329, "b": 15.003, "c": 13.873}, "sites": [["Fr", "8f", 0, 0.0506, 0.3604], ["Fr", "8f", 0, 0.2478, 0.1065], ["Mg", "4a", 0, 0, 0], ["Mg", "8f", 0, 0.1134, 0.844], ["H", "8e", 0.25, 0.3951, 0.25], ["H", "8f", 0, 0.0235, 0.1402], ["H", "8f", 0, 0.2391, 0.8517], ["H", "16g", 0.2027, 0.0925, 0.9592]], "relaxed_in": "r²SCAN", "starting_structure": "a guess, made by putting other elements into another crystal's structure, with its cell estimated from like compounds, by learned potentials and a fit to DFT's volumes"}, "ground_state": {"method": "r²SCAN", "program": "our DFT code", "energy_above_hull_meV_per_atom": 0, "magnetic_order": "none"}, "run_times": {"this_property": ["Our DFT code, r²SCAN single point with Bader charges (34 atoms, 81 k-points): 21 s on 16 vCPUs (Intel Xeon)."]}}